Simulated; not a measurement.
{"series": "Wet etching by water, helped by NH₃, with 3 further water molecules: Si–Si bonds of a centre with OH in cages cut from silicon", "what_changes": "the site", "about": "These values are gathered from the members' own records, and the series may have further members that aren't given here. A pair of members is compared in the methods that have both. The methods disagree on it if two put it in opposite orders, each by more than any stated margin, and it's otherwise too close to tell if one is within that margin. Signs are counted likewise. A percentage is null where the mean size is within the margin. Agreement between methods doesn't show that they're right.", "quantities": [{"quantity": "the free-energy barrier at 25 °C, in kJ/mol, as the largest rise from the separate reactants, their complex or an intermediate", "methods_and_checks": ["Each cluster is a free molecule, whose name gives the bond that breaks after a dash, or as atoms 1 and 2 of its SMILES, and one step's rate isn't a film's etch rate. The functionals' values are def2-TZVPD single points by PySCF 2.15.1, in SMD water unless another continuum is named, on B3LYP-D4's structures, which a learned potential proposed, and with B3LYP-D4's vibrations. Any CCSD(T) is Psi4 1.11's DLPNO, with MP2's correction to the basis limit and ωB97M-V's solvation. The separate reactants are the cluster alone, and the etchant with its waters, each at 1 mol/L but for water, which is pure. Every method's barrier is along the path whose top is the lowest found by ωB97M-V, though it may start from a minimum beside that path, and every method's highest free energy is on that same path, which needn't be the lowest by the other methods. These calculations missed their check against measurements. ωB97M-V's barriers are 13 kJ/mol (17%) off on average for molecules in water, and order 49 of 53 clearly different pairs rightly, but its differences are about as far off as the measured ones are large. Against films' etch rates it's 27 kJ/mol (30%) off for Si, Ge and their compounds, and 44 (54%) too low for metals' oxides. It orders only 24 of 35 clear pairs of films rightly, and wrongly makes nitride faster than silica in dilute HF, and Ge slower than Si in H₂O₂.", "Water's own path also runs in such a bath, so a barrier above water's doesn't mean that this etchant slows the step."], "members": [{"member": "Si(OH)–Si at a corner of a ten-atom cage cut from silicon and capped with H, as on a (111) face", "note": "Direct.", "ωB97M-V": 57.3, "PBE0-D3(BJ)": 58.7, "r²SCAN-D4": 50.3, "LC-ωPBE-D3(BJ)": 68.0, "ωB97M-V in C-PCM": 59.4}, {"member": "Si(OH)₂–Si on an edge of a ten-atom cage cut from silicon and capped with H, as on a (100) face", "note": "Associative.", "ωB97M-V": 46.8, "PBE0-D3(BJ)": 44.9, "r²SCAN-D4": 40.8, "LC-ωPBE-D3(BJ)": 49.8, "ωB97M-V in C-PCM": 53.6}], "agreement": {"margin": 4.0, "all methods": {"on_each_member's_sign": {"agree": 2, "disagree": 0}, "on_each_pair's_order": {"agree": 1, "disagree": 0}}, "PBE0-D3(BJ) against ωB97M-V": {"on_each_member's_sign": {"agree": 2, "disagree": 0}, "on_each_pair's_order": {"agree": 1, "disagree": 0}, "mean_difference": -0.25, "mean_absolute_difference_as_percent_of_the_mean_size": 3.2, "mean_absolute_difference_in_changes_between_members_as_percent_of_their_mean_size": 31.4}, "r²SCAN-D4 against ωB97M-V": {"on_each_member's_sign": {"agree": 2, "disagree": 0}, "on_each_pair's_order": {"agree": 1, "disagree": 0}, "mean_difference": -6.5, "mean_absolute_difference_as_percent_of_the_mean_size": 12.5, "mean_absolute_difference_in_changes_between_members_as_percent_of_their_mean_size": 9.5}, "LC-ωPBE-D3(BJ) against ωB97M-V": {"on_each_member's_sign": {"agree": 2, "disagree": 0}, "on_each_pair's_order": {"agree": 1, "disagree": 0}, "mean_difference": 6.85, "mean_absolute_difference_as_percent_of_the_mean_size": 13.2, "mean_absolute_difference_in_changes_between_members_as_percent_of_their_mean_size": 73.3}, "ωB97M-V in C-PCM against ωB97M-V": {"on_each_member's_sign": {"agree": 2, "disagree": 0}, "on_each_pair's_order": {"agree": 1, "disagree": 0}, "mean_difference": 4.45, "mean_absolute_difference_as_percent_of_the_mean_size": 8.5, "mean_absolute_difference_in_changes_between_members_as_percent_of_their_mean_size": 44.8}}}, {"quantity": "the path's highest free energy above the separate reactants at 25 °C, in kJ/mol", "methods_and_checks": ["Each cluster is a free molecule, whose name gives the bond that breaks after a dash, or as atoms 1 and 2 of its SMILES, and one step's rate isn't a film's etch rate. The functionals' values are def2-TZVPD single points by PySCF 2.15.1, in SMD water unless another continuum is named, on B3LYP-D4's structures, which a learned potential proposed, and with B3LYP-D4's vibrations. Any CCSD(T) is Psi4 1.11's DLPNO, with MP2's correction to the basis limit and ωB97M-V's solvation. The separate reactants are the cluster alone, and the etchant with its waters, each at 1 mol/L but for water, which is pure. Every method's barrier is along the path whose top is the lowest found by ωB97M-V, though it may start from a minimum beside that path, and every method's highest free energy is on that same path, which needn't be the lowest by the other methods. These calculations missed their check against measurements. ωB97M-V's barriers are 13 kJ/mol (17%) off on average for molecules in water, and order 49 of 53 clearly different pairs rightly, but its differences are about as far off as the measured ones are large. Against films' etch rates it's 27 kJ/mol (30%) off for Si, Ge and their compounds, and 44 (54%) too low for metals' oxides. It orders only 24 of 35 clear pairs of films rightly, and wrongly makes nitride faster than silica in dilute HF, and Ge slower than Si in H₂O₂.", "Water's own path also runs in such a bath, so a barrier above water's doesn't mean that this etchant slows the step."], "members": [{"member": "Si(OH)–Si at a corner of a ten-atom cage cut from silicon and capped with H, as on a (111) face", "ωB97M-V": 57.3, "PBE0-D3(BJ)": 58.7, "r²SCAN-D4": 50.3, "LC-ωPBE-D3(BJ)": 68.0, "ωB97M-V in C-PCM": 59.4}, {"member": "Si(OH)₂–Si on an edge of a ten-atom cage cut from silicon and capped with H, as on a (100) face", "ωB97M-V": 46.8, "PBE0-D3(BJ)": 42.6, "r²SCAN-D4": 36.6, "LC-ωPBE-D3(BJ)": 49.8, "ωB97M-V in C-PCM": 53.6}], "agreement": {"margin": 4.0, "all methods": {"on_each_member's_sign": {"agree": 2, "disagree": 0}, "on_each_pair's_order": {"agree": 1, "disagree": 0}}, "PBE0-D3(BJ) against ωB97M-V": {"on_each_member's_sign": {"agree": 2, "disagree": 0}, "on_each_pair's_order": {"agree": 1, "disagree": 0}, "mean_difference": -1.4, "mean_absolute_difference_as_percent_of_the_mean_size": 5.4, "mean_absolute_difference_in_changes_between_members_as_percent_of_their_mean_size": 53.3}, "r²SCAN-D4 against ωB97M-V": {"on_each_member's_sign": {"agree": 2, "disagree": 0}, "on_each_pair's_order": {"agree": 1, "disagree": 0}, "mean_difference": -8.6, "mean_absolute_difference_as_percent_of_the_mean_size": 16.5, "mean_absolute_difference_in_changes_between_members_as_percent_of_their_mean_size": 30.5}, "LC-ωPBE-D3(BJ) against ωB97M-V": {"on_each_member's_sign": {"agree": 2, "disagree": 0}, "on_each_pair's_order": {"agree": 1, "disagree": 0}, "mean_difference": 6.85, "mean_absolute_difference_as_percent_of_the_mean_size": 13.2, "mean_absolute_difference_in_changes_between_members_as_percent_of_their_mean_size": 73.3}, "ωB97M-V in C-PCM against ωB97M-V": {"on_each_member's_sign": {"agree": 2, "disagree": 0}, "on_each_pair's_order": {"agree": 1, "disagree": 0}, "mean_difference": 4.45, "mean_absolute_difference_as_percent_of_the_mean_size": 8.5, "mean_absolute_difference_in_changes_between_members_as_percent_of_their_mean_size": 44.8}}}]}